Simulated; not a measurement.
{"subject": "Diffusion of Sb in place of Si, with one Si vacancy, along the Σ11 (113)[1-10] symmetric tilt boundary of CoSi2 (fluorite)", "series": ["Vacancies, alone or with a guest, diffusing along the Σ11 (113)[1-10] symmetric tilt boundary of CoSi2 (fluorite), in which the moving element changes", "Diffusion of Sb in place of Si, with one Si vacancy, along grain boundaries of CoSi2 (fluorite), in which the boundary changes"], "method": "Plane-wave PAW r²SCAN, at a cutoff of 510 eV, with no spin–orbit coupling, zero-point energy, tunnelling or entropy. The periodic cell has 180 sites and one defect, 8.4 Å from its images. Its size is fixed, as are the atoms at its second boundary, 12.1 Å away. The perfect crystal's cell has 96 sites, and meshes that are about as dense. A learned potential proposed the defect's forms and the hops between them, some of several atoms at once, within about 4.5 Å of the boundary. An optimiser of ours then relaxed on r²SCAN's forces the forms that might be lowest, and the forms and saddles of the lowest routes, aiming at 0.03 eV/Å, on 4 k-points and with a Gaussian smearing of 0.25 eV. Those runs had no spin. It passed by those of the host's hops that the potential, corrected by the case's DFT results, put about 0.3 eV or more under their route's top. Hops in which atoms pass from site to site in a ring round the cell, or that take an antisite about half its width from the rest of the defect, were left out. Each relaxed hop was traced from end to end, in steps that move no atom by more than about 1 Å, so a short one may have no points but its ends and its top. No frequencies were calculated. Each energy is a single point on 25 k-points, with a search for lower electronic states, extrapolated from a smearing of 0.15 eV. There the program solves a few k-points and interpolates to the rest, and the search's trials take a coarser mesh. The other methods are such single points on r²SCAN's deciding structures, on 25 k-points, scaled to their own volume of CoSi2: PBEsol (390 eV, lengths × 0.9993) and RPBE (390 eV, lengths × 1.0144). Lengths, charges and moments are r²SCAN's. A route is a chain of hops that carries Sb on without end, at least partly along the named direction, and its migration barrier is its highest point over that defect's lowest form. A guest and its vacancy or extra atom travel together, within about half the cell's width, so routes on which they part are left out. Of the host's atoms only Si was sent from site to site, so forms and routes with antisites weren't sought, though any that turned up count. They could raise or lower the barrier. Each migration barrier counts from the lowest state in its own cell, so where the boundary binds the mover it can have a higher one than the crystal and still carry more.", "known_errors": "In random cases without a gap, a second search, twice as hard and on another potential, changed the easiest direction's value by 0.03 eV on average (2% of the mean value), and by over 0.1 eV in 4 of 32, and the other direction's by 0.02 eV on average (1% of the mean value), and by over 0.1 eV in 3 of 32. In tests, mostly of metals' grain boundaries, a new search in a cell of about twice the area changed the easiest direction's value by 0.15 eV on average (8% of the mean value), and by over 0.1 eV in 7 of 12, and the other direction's by 0.13 eV on average (6% of the mean value), and by over 0.1 eV in 3 of 11. One ordered boundary or interface at 0 K isn't a real one, which is more disordered and has many routes. ", "lab_check": "Too few measurements could be compared to pass or fail our migration barriers in conducting compounds. The mean error of r²SCAN was 1.56 eV for 3 loosely measured activation energies of guests in films of TiN (205% of their size, with all of ours too high). Such measurements disagree widely, and a film may have open gaps between its grains.", "clean_boundary": {"method": "r²SCAN", "crystal": "fluorite", "sigma": 11, "disorientation_deg": 50.48, "energy_J_m2": 1.024, "excess_volume_A": 0.06, "roomiest_hole_radius_A": 2.29, "roomiest_hole_radius_in_the_bulk_A": 2.3, "repeat_in_coincidence_cells": 2, "found_by": "A search of 2,272 trials on interatomic potentials, ranked by the learned PET-MAD, varied the grains' slide, the boundary's number of atoms and its repeat, at the crystal's composition. r²SCAN relaxed the lowest candidates, and this is the lowest of those that ended soundly, or the simplest that ties with it."}, "doubts": ["At the boundary a lone Si vacancy's lowest form has antisites in r²SCAN. Those weren't sought systematically beside the guest, so the pair may be only metastable, and its values don't compare with that vacancy's."], "in_the_perfect_crystal": [{"defect": "Sb in place of Si, with one Si vacancy", "searched": {"PET-MAD": {"starts": 105, "forms": 17, "paths": 30}, "r²SCAN": {"forms": 7, "paths": 5}}, "forms": [{"form": "A", "Sb": {"neighbours_A": {"Co": [2.38, 2.39, 2.44, 2.44], "Si": [2.75, 2.75, 2.75, 2.75, 2.83]}, "next_atom_beyond_those_A": 3.71, "Voronoi_volume_A3": 16.2, "from_the_nearest_Si_site_A": 0.13, "Bader_charge_e": 0.3}, "emptiest_Si_site_before_it_was_emptied": {"neighbours_A": {"Co": [2.3, 2.3, 2.3, 2.3], "Si": [2.66, 2.66, 2.66, 2.66, 2.66, 2.66]}, "next_atom_beyond_those_A": 3.76, "Voronoi_volume_A3": 13.5}, "nearest_atom_to_that_site_now_A": 2.14, "Sb_to_that_A": 2.53, "over_the_lowest_form_eV": {"r²SCAN": 0.0}}, {"form": "B", "Sb": {"neighbours_A": {"Co": [2.42, 2.53, 2.54], "Si": [2.65, 2.65, 2.89, 2.89, 3.05]}, "next_atom_beyond_those_A": 3.39, "Voronoi_volume_A3": 18.7, "from_the_nearest_Si_site_A": 0.43, "Bader_charge_e": 0.18}, "emptiest_Si_site_before_it_was_emptied": {"neighbours_A": {"Co": [2.3, 2.3, 2.3, 2.3], "Si": [2.66, 2.66, 2.66, 2.66, 2.66, 2.66]}, "next_atom_beyond_those_A": 3.76, "Voronoi_volume_A3": 13.5}, "nearest_atom_to_that_site_now_A": 2.18, "Sb_to_that_A": 2.32, "host_atoms_well_off_their_sites": 1, "over_the_lowest_form_eV": {"r²SCAN": 0.03}}, {"form": "C", "Sb": {"neighbours_A": {"Co": [2.42, 2.55, 2.57], "Si": [2.64, 2.67, 2.91, 2.91, 3.05]}, "next_atom_beyond_those_A": 3.39, "Voronoi_volume_A3": 19.1, "from_the_nearest_Si_site_A": 0.47, "Bader_charge_e": 0.16}, "emptiest_Si_site_before_it_was_emptied": {"neighbours_A": {"Co": [2.3, 2.3, 2.3, 2.3], "Si": [2.66, 2.66, 2.66, 2.66, 2.66, 2.66]}, "next_atom_beyond_those_A": 3.76, "Voronoi_volume_A3": 13.5}, "nearest_atom_to_that_site_now_A": 2.15, "Sb_to_that_A": 2.28, "host_atoms_well_off_their_sites": 1, "over_the_lowest_form_eV": {"r²SCAN": 0.4}}, {"form": "D", "Sb": {"neighbours_A": {"Co": [2.47, 2.47, 2.48], "Si": [2.64, 2.65, 2.65, 2.91, 2.91, 2.92]}, "next_atom_beyond_those_A": 3.48, "Voronoi_volume_A3": 17.4, "from_the_nearest_Si_site_A": 0.34, "Bader_charge_e": 0.1}, "emptiest_Si_site_before_it_was_emptied": {"neighbours_A": {"Co": [2.3, 2.3, 2.3, 2.3], "Si": [2.66, 2.66, 2.66, 2.66, 2.66, 2.66]}, "next_atom_beyond_those_A": 3.76, "Voronoi_volume_A3": 13.5}, "nearest_atom_to_that_site_now_A": 2.15, "Sb_to_that_A": 3.48, "host_atoms_well_off_their_sites": 1, "over_the_lowest_form_eV": {"r²SCAN": 0.51}}], "main_hops": [{"hop": 1, "between_forms": ["A", "A"], "atoms_that_move_A": [["Sb", 2.4]], "Sb_at_the_top": {"neighbours_A": {"Co": [2.3, 2.31]}, "next_atom_beyond_those_A": 2.96, "Voronoi_volume_A3": 17.6, "Bader_charge_e": 0.41}, "top_over_its_two_ends_eV": {"r²SCAN": [1.47, 1.47]}, "top_over_the_lowest_form_eV": {"r²SCAN": 1.47}}, {"hop": 2, "between_forms": ["D", "C"], "atoms_that_move_A": [["Si", 2.77]], "Si_at_the_top": {"neighbours_A": {"Co": [2.21, 2.8, 2.84], "Si": [2.47, 2.5], "Sb": [2.67]}, "next_atom_beyond_those_A": 3.01, "Voronoi_volume_A3": 16.9, "Bader_charge_e": 0.27}, "top_over_its_two_ends_eV": {"r²SCAN": [1.11, 1.22]}, "top_over_the_lowest_form_eV": {"r²SCAN": 1.62}}], "lowest_route_in_any_direction": {"hops_in_a_repeat": 20, "repeat_A": 3.76, "highest_hop": 2, "migration_barrier_eV": {"r²SCAN": 1.62, "PBEsol": 1.43, "RPBE": 1.36}}}], "at_the_boundary": [{"defect": "Sb in place of Si, with one Si vacancy", "searched": {"PET-MAD": {"starts": 700, "forms": 274, "paths": 332}, "r²SCAN": {"forms": 34, "paths": 23, "further_tops_looked_at": 4}}, "forms": [{"form": "A", "Sb": {"height_A": 1.38, "neighbours_A": {"Co": [2.51, 2.53, 2.56, 2.64], "Si": [2.73, 2.81, 2.81, 2.9, 3.01]}, "next_atom_beyond_those_A": 3.28, "Voronoi_volume_A3": 17.7, "from_the_nearest_Si_site_A": 0.23}, "emptiest_Si_site_before_it_was_emptied": {"height_A": 1.13, "neighbours_A": {"Co": [2.2, 2.22, 2.46, 2.47], "Si": [2.27, 2.46, 2.52, 2.63, 2.68, 2.71]}, "next_atom_beyond_those_A": 3.42, "Voronoi_volume_A3": 12.1}, "nearest_atom_to_that_site_now_A": 2.08, "Sb_to_that_A": 2.3, "over_the_lowest_form_eV": {"r²SCAN": 0.0}}, {"form": "B", "Sb": {"height_A": 0.15, "neighbours_A": {"Co": [2.51, 2.67, 2.69, 2.78, 2.78], "Si": [2.7, 2.7, 2.88, 2.98, 3.11, 3.14]}, "next_atom_beyond_those_A": 3.34, "Voronoi_volume_A3": 17.6, "from_the_nearest_Si_site_A": 0.98}, "emptiest_Si_site_before_it_was_emptied": {"height_A": 1.1, "neighbours_A": {"Co": [2.2, 2.21, 2.42], "Si": [2.24, 2.5, 2.52, 2.57, 2.84, 2.85]}, "next_atom_beyond_those_A": 3.49, "Voronoi_volume_A3": 13.2}, "nearest_atom_to_that_site_now_A": 1.28, "Sb_to_that_A": 1.28, "over_the_lowest_form_eV": {"r²SCAN": 0.29}}, {"form": "C", "Sb": {"height_A": 1.3, "neighbours_A": {"Co": [2.47, 2.52, 2.6, 2.65], "Si": [2.73, 2.8, 2.83, 2.97]}, "next_atom_beyond_those_A": 3.13, "Voronoi_volume_A3": 18.3, "from_the_nearest_Si_site_A": 0.25}, "emptiest_Si_site_before_it_was_emptied": {"height_A": 2.29, "neighbours_A": {"Co": [2.28, 2.29, 2.3, 2.64], "Si": [2.57, 2.6, 2.6, 2.68, 2.74, 2.75]}, "next_atom_beyond_those_A": 3.49, "Voronoi_volume_A3": 13.8}, "nearest_atom_to_that_site_now_A": 2.19, "Sb_to_that_A": 2.42, "over_the_lowest_form_eV": {"r²SCAN": 1.18}}, {"form": "D", "Sb": {"height_A": 2.11, "neighbours_A": {"Co": [2.41, 2.52, 2.54, 2.57], "Si": [2.68, 2.7, 2.83, 2.9, 3.1, 3.14]}, "next_atom_beyond_those_A": 3.58, "Voronoi_volume_A3": 17.5, "from_the_nearest_Si_site_A": 0.39}, "emptiest_Si_site_before_it_was_emptied": {"height_A": 1.49, "neighbours_A": {"Co": [2.26, 2.41, 2.42, 2.43], "Si": [2.49, 2.52, 2.6, 2.63, 2.83]}, "next_atom_beyond_those_A": 3.09, "Voronoi_volume_A3": 13.7}, "nearest_atom_to_that_site_now_A": 2.22, "Sb_to_that_A": 2.22, "over_the_lowest_form_eV": {"r²SCAN": 1.47}}, {"form": "E", "Sb": {"height_A": 2.19, "neighbours_A": {"Co": [2.41, 2.42, 2.42, 2.62], "Si": [2.65, 2.65, 2.67, 2.83, 2.87, 2.9]}, "next_atom_beyond_those_A": 3.69, "Voronoi_volume_A3": 15.5, "from_the_nearest_Si_site_A": 0.12}, "emptiest_Si_site_before_it_was_emptied": {"height_A": 1.1, "neighbours_A": {"Co": [2.2, 2.21, 2.42], "Si": [2.24, 2.5, 2.52, 2.57, 2.84, 2.85]}, "next_atom_beyond_those_A": 3.49, "Voronoi_volume_A3": 13.2}, "nearest_atom_to_that_site_now_A": 1.83, "Sb_to_that_A": 3.39, "over_the_lowest_form_eV": {"r²SCAN": 1.54}}, {"form": "F", "Sb": {"height_A": 0.25, "neighbours_A": {"Co": [2.49, 2.49, 2.53, 2.65], "Si": [2.73, 2.8, 2.9, 2.96, 3.03, 3.11]}, "next_atom_beyond_those_A": 3.46, "Voronoi_volume_A3": 17.9, "from_the_nearest_Si_site_A": 0.35}, "emptiest_Si_site_before_it_was_emptied": {"height_A": 1.49, "neighbours_A": {"Co": [2.26, 2.41, 2.42, 2.43], "Si": [2.49, 2.52, 2.6, 2.63, 2.83]}, "next_atom_beyond_those_A": 3.09, "Voronoi_volume_A3": 13.7}, "nearest_atom_to_that_site_now_A": 2.02, "Sb_to_that_A": 3.76, "over_the_lowest_form_eV": {"r²SCAN": 1.83}}, {"form": "G", "Sb": {"height_A": 0.08, "neighbours_A": {"Co": [2.45, 2.45, 2.47, 2.56], "Si": [2.72, 2.76, 2.91, 2.91, 2.92, 2.97]}, "next_atom_beyond_those_A": 3.49, "Voronoi_volume_A3": 17.1, "from_the_nearest_Si_site_A": 0.28}, "emptiest_Si_site_before_it_was_emptied": {"height_A": 2.29, "neighbours_A": {"Co": [2.28, 2.29, 2.3, 2.64], "Si": [2.57, 2.6, 2.6, 2.68, 2.74, 2.75]}, "next_atom_beyond_those_A": 3.49, "Voronoi_volume_A3": 13.8}, "nearest_atom_to_that_site_now_A": 2.19, "Sb_to_that_A": 4.58, "over_the_lowest_form_eV": {"r²SCAN": 2.04}}, {"form": "H", "Sb": {"height_A": 0.9, "neighbours_A": {"Co": [2.32, 2.4, 2.67], "Si": [2.38, 2.68, 2.76, 2.86, 2.88]}, "next_atom_beyond_those_A": 3.39, "Voronoi_volume_A3": 17.9, "from_the_nearest_Si_site_A": 0.35, "moment_muB": -0.0}, "emptiest_Si_site_before_it_was_emptied": {"height_A": 0.04, "neighbours_A": {"Co": [2.27, 2.31, 2.35, 2.37], "Si": [2.57, 2.68, 2.72, 2.77, 2.8, 2.85]}, "next_atom_beyond_those_A": 3.5, "Voronoi_volume_A3": 14.7}, "nearest_atom_to_that_site_now_A": 2.34, "Sb_to_that_A": 2.53, "over_the_lowest_form_eV": {"r²SCAN": 2.33}}], "main_hops": [{"hop": 1, "between_forms": ["C", "E"], "atoms_that_move_A": [["Si", 2.66], ["Sb", 2.34]], "Sb_at_the_top": {"height_A": 2.17, "neighbours_A": {"Co": [2.41, 2.46, 2.47, 2.71], "Si": [2.68, 2.7, 2.73, 2.83, 2.87, 2.96]}, "next_atom_beyond_those_A": 3.63, "Voronoi_volume_A3": 16.4}, "top_over_its_two_ends_eV": {"r²SCAN": [1.38, 1.02]}, "top_over_the_lowest_form_eV": {"r²SCAN": 2.56}}, {"hop": 2, "between_forms": ["one that isn't listed", "one that isn't listed"], "atoms_that_move_A": [["Si", 2.7]], "Si_at_the_top": {"height_A": 0.62, "neighbours_A": {"Co": [2.2], "Si": [2.35, 2.57, 2.76, 2.8]}, "next_atom_beyond_those_A": 2.89, "Voronoi_volume_A3": 17.6, "moment_muB": -0.0}, "top_over_the_lowest_form_eV": {"r²SCAN": 2.58}}, {"hop": 3, "between_forms": ["one that isn't listed", "one that isn't listed"], "atoms_that_move_A": [["Si", 2.38], ["Si", 1.91]], "Si_at_the_top": {"height_A": 1.18, "neighbours_A": {"Co": [2.1, 2.22]}, "next_atom_beyond_those_A": 2.55, "Voronoi_volume_A3": 16.3}, "top_over_the_lowest_form_eV": {"r²SCAN": 2.62}}, {"hop": 4, "between_forms": ["D", "E"], "atoms_that_move_A": [["Si", 2.4]], "Si_at_the_top": {"height_A": 1.18, "neighbours_A": {"Co": [2.1, 2.2]}, "next_atom_beyond_those_A": 2.61, "Voronoi_volume_A3": 16.2}, "top_over_its_two_ends_eV": {"r²SCAN": [1.18, 1.11]}, "top_over_the_lowest_form_eV": {"r²SCAN": 2.65}}, {"hop": 5, "between_forms": ["one that isn't listed", "one that isn't listed"], "atoms_that_move_A": [["Si", 2.59]], "Si_at_the_top": {"height_A": 0.5, "neighbours_A": {"Co": [2.14, 2.16], "Si": [2.19]}, "next_atom_beyond_those_A": 2.62, "Voronoi_volume_A3": 15.7}, "top_over_the_lowest_form_eV": {"r²SCAN": 2.66}}, {"hop": 6, "between_forms": ["H", "B"], "atoms_that_move_A": [["Si", 3.27], ["Sb", 1.06]], "Sb_at_the_top": {"height_A": 0.89, "neighbours_A": {"Co": [2.37, 2.42, 2.47], "Si": [2.44, 2.68, 2.74, 2.78, 2.99]}, "next_atom_beyond_those_A": 3.32, "Voronoi_volume_A3": 16.3, "moment_muB": -0.0}, "top_over_its_two_ends_eV": {"r²SCAN": [0.47, 2.5]}, "top_over_the_lowest_form_eV": {"r²SCAN": 2.79}}, {"hop": 7, "between_forms": ["F", "G"], "atoms_that_move_A": [["Si", 2.49], ["Si", 0.92]], "Si_at_the_top": {"height_A": 1.28, "neighbours_A": {"Co": [2.25, 2.25, 2.6], "Si": [2.46, 2.79]}, "next_atom_beyond_those_A": 2.88, "Voronoi_volume_A3": 16.6, "moment_muB": -0.02}, "top_over_its_two_ends_eV": {"r²SCAN": [1.05, 0.84]}, "top_over_the_lowest_form_eV": {"r²SCAN": 2.89}}], "lowest_route_along_[1-10]": {"hops_in_a_repeat": 15, "repeat_A": {"[1-10]": 7.52, "[33-2]": 0.0}, "highest_hop": 5, "migration_barrier_eV": {"r²SCAN": 2.66, "PBEsol": 2.58, "RPBE": 2.34}}, "lowest_route_along_[33-2]": {"hops_in_a_repeat": 23, "repeat_A": {"[1-10]": 5.64, "[33-2]": 6.23}, "highest_hop": 7, "migration_barrier_eV": {"r²SCAN": 2.89, "PBEsol": 2.7, "RPBE": 2.48}}}], "result": {"in the perfect crystal": {"migration_barrier_eV": {"r²SCAN": 1.62, "PBEsol": 1.43, "RPBE": 1.36}}, "along [1-10]": {"migration_barrier_eV": {"r²SCAN": 2.66, "PBEsol": 2.58, "RPBE": 2.34}}, "along [33-2]": {"migration_barrier_eV": {"r²SCAN": 2.89, "PBEsol": 2.7, "RPBE": 2.48}}, "segregation_energy_eV_negative_if_bound": {"r²SCAN": -2.46, "PBEsol": -2.34, "RPBE": -2.18}, "easiest_top_over_the_lowest_state_in_the_perfect_crystal_eV": {"r²SCAN": 0.19, "PBEsol": 0.25, "RPBE": 0.16}, "easiest_direction_less_the_perfect_crystal_eV": {"r²SCAN": 1.04, "PBEsol": 1.15, "RPBE": 0.98}, "agreement": "The methods agree on the sign. In r²SCAN, PBEsol and RPBE the migration barrier is higher along the boundary. They span 0.17 eV, or 15% of the largest.", "with_the_segregation_energy_counted": {"about": "That difference plus the segregation energy is the change in the activation energy of the flux that this defect carries, while it's dilute and in equilibrium with the perfect crystal. A strongly bound one soon fills its sites, and then gains less. Another defect may carry more.", "easiest_direction_less_the_perfect_crystal_eV": {"r²SCAN": -1.42, "PBEsol": -1.19, "RPBE": -1.2}, "agreement": "The methods agree on the sign. In r²SCAN, PBEsol and RPBE that flux has a lower activation energy along the boundary. They span 0.23 eV, or 16% of the largest."}, "log10_rates": {"about": "The common logarithm of (kT/h) exp(−E/kT), per second, with that migration barrier as E. The prefactor is assumed, and entropies and correlation are left out, so it may be off by a few powers of ten. It's for a defect that is already there.", "at_100_C": {"easiest direction": {"r²SCAN": -23.0, "PBEsol": -22.0, "RPBE": -18.7, "spread": 4.3}, "perfect crystal": {"r²SCAN": -9.0, "PBEsol": -6.4, "RPBE": -5.5, "spread": 3.5}}, "at_400_C": {"easiest direction": {"r²SCAN": -6.8, "PBEsol": -6.2, "RPBE": -4.4, "spread": 2.4}, "perfect crystal": {"r²SCAN": 1.0, "PBEsol": 2.4, "RPBE": 3.0, "spread": 2.0}}}}, "structures": {"of": "Sb in place of Si, with one Si vacancy, at the boundary, relaxed in r²SCAN", "cell_A": [[9.3966, 6.233, 0.0], [-5.638, 6.233, 0.0], [0.0, 0.0, 24.167]], "boundary_at_z_A": 12.08, "symbols": "Co Co Co Co Co Co Si Si Si Si Si Si Si Si Si Si Si Si Si Si Si Si Si Si Si Si Co Co Co Co Co Co Co Co Co Co Co Co Co Co Co Co Co Co Co Co Co Co Co Co Co Co Co Co Co Co Co Co Co Co Co Co Co Co Co Co Co Co Co Co Co Co Co Co Co Co Co Co Co Co Si Si Si Si Si Si Si Si Si Si Si Si Si Si Si Si Si Si Si Si Si Si Si Si Si Si Si Si Si Si Si Si Si Si Si Si Si Si Si Si Si Si Si Si Si Si Si Si Si Si Si Si Si Si Si Si Si Si Si Si Si Si Si Si Si Si Si Si Si Si Si Si Si Si Si Si Si Si Si Si Si Si Si Si Si Si Si Si Si Si Si Si Si Si Si Si Si Si Sb", "lowest_form_A": [[7.51, 2.23, 22.85], [1.81, 0.6, 24.09], [5.7, 0.65, 24.14], [9.39, 8.46, 22.85], [3.69, 6.83, 24.09], [7.58, 6.89, 24.14], [5.77, 3.02, 0.04], [1.75, 3.0, 0.04], [3.74, 4.72, 1.1], [7.53, 4.78, 1.14], [3.75, 0.21, 1.38], [7.53, 0.15, 1.49], [1.9, 6.19, 22.57], [3.75, 0.09, 22.69], [7.52, 4.69, 23.04], [3.75, 4.53, 23.04], [7.65, 9.26, 0.04], [3.63, 9.23, 0.04], [5.62, 10.95, 1.1], [9.41, 11.02, 1.14], [5.63, 6.44, 1.38], [9.41, 6.39, 1.49], [3.78, 12.42, 22.57], [5.63, 6.33, 22.69], [9.4, 10.92, 23.04], [5.63, 10.76, 23.04], [5.65, 4.11, 2.03], [1.87, 4.05, 2.05], [3.77, 1.21, 3.45], [7.52, 1.22, 3.48], [3.76, 4.64, 5.24], [7.53, 4.65, 5.26], [1.89, 1.77, 6.72], [5.66, 1.77, 6.76], [5.64, 5.17, 8.45], [1.9, 5.19, 8.52], [7.55, 2.34, 9.99], [3.76, 2.26, 10.01], [1.91, 4.04, 10.78], [7.62, 5.64, 12.11], [3.59, 5.56, 12.29], [3.74, 2.11, 14.14], [7.53, 2.2, 14.12], [5.63, 5.01, 15.58], [1.85, 5.02, 15.61], [5.63, 1.6, 17.34], [1.87, 1.6, 17.35], [7.52, 4.49, 18.81], [3.75, 4.47, 18.86], [3.76, 1.05, 20.59], [7.51, 1.06, 20.59], [1.85, 3.91, 22.08], [5.66, 3.96, 22.1], [7.52, 10.34, 2.03], [3.75, 10.28, 2.06], [5.65, 7.45, 3.45], [9.4, 7.45, 3.48], [5.64, 10.88, 5.26], [9.4, 10.88, 5.26], [3.77, 8.0, 6.73], [7.53, 8.02, 6.76], [7.54, 11.45, 8.51], [3.76, 11.45, 8.52], [9.46, 8.6, 9.99], [5.67, 8.66, 9.98], [3.75, 10.28, 10.78], [9.45, 11.87, 12.04], [5.56, 11.87, 12.06], [5.57, 8.37, 14.06], [9.39, 8.43, 14.14], [7.49, 11.26, 15.53], [3.75, 11.25, 15.57], [7.5, 7.84, 17.32], [3.76, 7.83, 17.34], [9.38, 10.72, 18.82], [5.63, 10.7, 18.85], [5.64, 7.28, 20.59], [9.39, 7.3, 20.59], [3.73, 10.14, 22.08], [7.54, 10.19, 22.1], [5.64, 1.8, 2.29], [1.89, 1.77, 2.29], [3.77, 3.49, 3.27], [7.51, 3.5, 3.29], [1.88, 5.2, 4.04], [5.65, 5.21, 4.05], [1.89, 0.66, 4.72], [5.64, 0.67, 4.74], [3.78, 2.33, 5.54], [7.53, 2.34, 5.55], [1.89, 4.08, 6.43], [5.64, 4.06, 6.42], [3.76, 5.76, 7.22], [7.53, 5.76, 7.24], [7.55, 1.2, 7.98], [3.77, 1.2, 7.94], [1.89, 2.86, 8.68], [5.68, 2.87, 8.74], [7.47, 4.6, 9.63], [3.79, 4.47, 9.49], [7.66, 0.11, 10.61], [1.89, 1.56, 10.95], [5.69, 1.69, 10.96], [3.63, 3.19, 12.14], [7.68, 3.26, 12.1], [5.64, 1.53, 13.19], [1.86, 1.48, 13.22], [5.6, 6.06, 13.59], [1.83, 6.11, 13.64], [3.73, 4.43, 14.41], [7.5, 4.48, 14.35], [5.62, 2.75, 15.36], [1.88, 2.75, 15.38], [7.52, 1.05, 16.12], [3.74, 1.03, 16.16], [7.51, 5.59, 16.81], [3.75, 5.58, 16.84], [5.62, 3.9, 17.65], [1.87, 3.9, 17.66], [7.51, 2.18, 18.51], [3.76, 2.17, 18.53], [5.64, 0.5, 19.33], [1.86, 0.5, 19.34], [1.86, 5.05, 20.04], [5.64, 5.05, 20.04], [7.51, 3.38, 20.76], [3.76, 3.34, 20.83], [1.95, 1.62, 21.76], [5.56, 1.64, 21.78], [7.52, 8.04, 2.29], [3.77, 8.0, 2.29], [5.65, 9.73, 3.28], [9.39, 9.73, 3.29], [3.77, 11.43, 4.05], [7.52, 11.44, 4.06], [3.77, 6.89, 4.72], [7.52, 6.9, 4.74], [5.65, 8.57, 5.55], [9.4, 8.57, 5.55], [3.76, 10.3, 6.46], [7.52, 10.32, 6.45], [5.64, 11.99, 7.26], [9.43, 11.98, 7.26], [9.41, 7.45, 7.95], [5.64, 7.47, 7.95], [3.78, 9.09, 8.73], [7.54, 9.16, 8.73], [9.36, 10.91, 9.71], [5.71, 10.9, 9.7], [9.34, 6.32, 10.52], [7.54, 12.39, 10.63], [3.69, 7.73, 13.03], [7.56, 8.12, 10.98], [5.44, 9.49, 12.09], [9.53, 9.5, 12.13], [7.51, 7.74, 13.19], [7.52, 12.26, 13.46], [3.75, 12.33, 13.59], [5.62, 10.68, 14.34], [9.38, 10.71, 14.38], [7.47, 8.98, 15.34], [3.75, 8.96, 15.35], [9.39, 7.28, 16.13], [5.61, 7.27, 16.11], [9.36, 11.82, 16.82], [5.63, 11.81, 16.83], [7.5, 10.15, 17.63], [3.76, 10.14, 17.63], [9.38, 8.41, 18.51], [5.63, 8.41, 18.52], [7.52, 6.74, 19.32], [3.75, 6.73, 19.34], [3.75, 11.28, 20.04], [7.51, 11.28, 20.04], [9.38, 9.61, 20.76], [5.64, 9.57, 20.83], [3.83, 7.86, 21.76], [7.44, 7.88, 21.78], [5.47, 6.25, 10.7]], "top_of_the_easiest_route_A": [[7.51, 2.23, 22.85], [1.81, 0.6, 24.09], [5.7, 0.65, 24.14], [9.39, 8.46, 22.85], [3.69, 6.83, 24.09], [7.58, 6.89, 24.14], [5.77, 3.02, 0.04], [1.75, 3.0, 0.04], [3.74, 4.72, 1.1], [7.53, 4.78, 1.14], [3.75, 0.21, 1.38], [7.53, 0.15, 1.49], [1.9, 6.19, 22.57], [3.75, 0.09, 22.69], [7.52, 4.69, 23.04], [3.75, 4.53, 23.04], [7.65, 9.26, 0.04], [3.63, 9.23, 0.04], [5.62, 10.95, 1.1], [9.41, 11.02, 1.14], [5.63, 6.44, 1.38], [9.41, 6.39, 1.49], [3.78, 12.42, 22.57], [5.63, 6.33, 22.69], [9.4, 10.92, 23.04], [5.63, 10.76, 23.04], [5.65, 4.12, 2.03], [1.87, 4.05, 2.05], [3.76, 1.23, 3.44], [7.51, 1.23, 3.48], [3.76, 4.67, 5.23], [7.52, 4.67, 5.26], [1.86, 1.8, 6.68], [5.6, 1.82, 6.76], [5.64, 5.25, 8.46], [1.86, 5.25, 8.42], [7.52, 2.44, 9.95], [3.63, 2.41, 10.0], [1.89, 4.21, 10.7], [7.6, 5.62, 11.98], [3.85, 5.65, 11.92], [3.78, 2.1, 14.14], [7.54, 2.2, 14.12], [5.66, 5.0, 15.54], [1.9, 4.95, 15.63], [5.65, 1.58, 17.35], [1.89, 1.56, 17.37], [7.53, 4.47, 18.82], [3.77, 4.46, 18.86], [3.77, 1.04, 20.6], [7.52, 1.06, 20.6], [1.85, 3.9, 22.08], [5.66, 3.96, 22.1], [7.52, 10.35, 2.03], [3.75, 10.28, 2.05], [5.64, 7.46, 3.44], [9.39, 7.46, 3.47], [5.63, 10.89, 5.23], [9.38, 10.91, 5.24], [3.75, 8.04, 6.71], [7.5, 8.04, 6.74], [7.46, 11.49, 8.46], [3.79, 11.48, 8.53], [9.4, 8.61, 9.87], [5.61, 8.56, 9.99], [3.76, 10.26, 10.76], [9.37, 12.15, 11.71], [5.59, 11.69, 12.1], [5.66, 8.32, 14.12], [9.45, 8.24, 14.2], [7.52, 11.22, 15.55], [3.76, 11.21, 15.58], [7.53, 7.82, 17.35], [3.78, 7.81, 17.35], [9.4, 10.71, 18.82], [5.64, 10.69, 18.86], [5.64, 7.28, 20.6], [9.4, 7.29, 20.6], [3.73, 10.14, 22.09], [7.54, 10.19, 22.1], [5.63, 1.81, 2.28], [1.88, 1.77, 2.28], [3.77, 3.51, 3.27], [7.5, 3.51, 3.29], [1.87, 5.22, 4.04], [5.64, 5.23, 4.04], [1.88, 0.67, 4.7], [5.62, 0.69, 4.75], [3.75, 2.36, 5.52], [7.49, 2.37, 5.54], [1.87, 4.1, 6.39], [5.63, 4.11, 6.42], [3.75, 5.8, 7.21], [7.54, 5.79, 7.25], [7.5, 1.27, 7.91], [3.71, 1.26, 7.98], [1.87, 2.94, 8.64], [5.57, 2.97, 8.72], [7.46, 4.72, 9.67], [3.82, 4.7, 9.64], [7.42, 0.2, 10.31], [5.69, 6.22, 10.56], [1.96, 1.19, 13.33], [5.56, 1.84, 10.88], [3.66, 3.28, 12.1], [7.59, 3.27, 12.1], [5.62, 1.64, 13.12], [3.87, -0.32, 13.38], [5.67, 6.01, 13.44], [3.82, 4.3, 14.52], [7.52, 4.45, 14.37], [5.67, 2.7, 15.38], [1.91, 2.66, 15.39], [7.54, 1.02, 16.15], [3.78, 1.0, 16.16], [7.52, 5.56, 16.82], [3.78, 5.56, 16.85], [5.65, 3.89, 17.65], [1.9, 3.86, 17.67], [7.53, 2.16, 18.52], [3.77, 2.15, 18.54], [5.65, 0.48, 19.35], [1.88, 0.48, 19.36], [1.88, 5.04, 20.04], [5.65, 5.04, 20.05], [7.51, 3.37, 20.77], [3.77, 3.33, 20.84], [1.95, 1.62, 21.76], [5.56, 1.64, 21.79], [7.51, 8.04, 2.28], [3.76, 8.01, 2.28], [5.64, 9.74, 3.27], [9.38, 9.74, 3.28], [3.75, 11.45, 4.03], [7.51, 11.46, 4.04], [3.76, 6.91, 4.72], [7.5, 6.92, 4.73], [5.63, 8.59, 5.53], [9.38, 8.6, 5.53], [3.76, 10.35, 6.43], [7.5, 10.34, 6.42], [5.61, 12.03, 7.21], [9.36, 12.03, 7.24], [9.4, 7.47, 7.91], [5.63, 7.48, 7.93], [3.77, 9.16, 8.66], [7.49, 9.2, 8.71], [9.26, 10.92, 9.68], [5.72, 10.89, 9.74], [9.5, 6.37, 10.56], [7.4, 12.55, 10.55], [3.74, 7.84, 10.9], [7.56, 8.0, 10.93], [5.58, 9.41, 12.12], [10.66, 8.57, 11.59], [7.58, 7.72, 13.16], [3.8, 7.75, 13.17], [3.75, 12.21, 13.52], [5.66, 10.62, 14.38], [9.36, 10.44, 14.55], [7.52, 8.91, 15.36], [3.79, 8.93, 15.38], [9.41, 7.21, 16.19], [5.65, 7.24, 16.15], [9.4, 11.8, 16.82], [5.65, 11.77, 16.83], [7.52, 10.12, 17.65], [3.77, 10.11, 17.65], [9.41, 8.4, 18.53], [5.65, 8.39, 18.54], [7.53, 6.72, 19.34], [3.76, 6.71, 19.35], [3.76, 11.27, 20.04], [7.53, 11.27, 20.04], [9.39, 9.6, 20.77], [5.65, 9.56, 20.84], [3.83, 7.85, 21.77], [7.44, 7.87, 21.79], [1.82, 5.9, 13.38]]}, "run_times": ["search for forms and paths on the learned potential PET-MAD, 2 runs (95 to 179 atoms): 30 to 7,965 s each on 16 vCPUs (AMD EPYC, AMD EPYC 9755).", "r²SCAN relaxations of forms, paths and saddles in the DFT code, 17 runs (95 to 179 atoms): 15 to 225 s each on one H100.", "force constants on the learned potential PET-MAD, from which DFT's optimiser starts, 15 runs (95 to 179 atoms): 62 to 387 s each on 8 vCPUs (AMD EPYC, AMD EPYC 9755, Intel Xeon).", "search for forms and paths on the learned potential PET-MAD, 14 runs (95 to 179 atoms): 2 to 1,223 s each on 8 vCPUs (AMD EPYC, AMD EPYC 9755, Intel Xeon).", "r²SCAN single point, with a search for lower electronic states, in the DFT code, 16 runs (179 to 180 atoms): 57 to 89 s each on one H100.", "PBEsol stresses of the perfect crystal, for its lattice, in the DFT code (3 atoms): 6 s on 16 vCPUs (AMD EPYC).", "PBEsol single point, with a search for lower electronic states, in the DFT code, 5 runs (179 to 180 atoms): 24 to 35 s each on one H100.", "RPBE stresses of the perfect crystal, for its lattice, in the DFT code (3 atoms): 6 s on 16 vCPUs (AMD EPYC).", "RPBE single point, with a search for lower electronic states, in the DFT code, 4 runs (179 atoms): 28 to 31 s each on one H100.", "RPBE single point, with a search for lower electronic states, in the DFT code (180 atoms): 26 s on one H200.", "r²SCAN relaxations of forms, paths and saddles in the DFT code, 4 runs (95 atoms): 140 to 705 s each on 8 vCPUs (AMD EPYC, AMD EPYC 9755).", "r²SCAN single point, with a search for lower electronic states, in the DFT code, 7 runs (95 to 96 atoms): 340 to 838 s each on 8 vCPUs (AMD EPYC, AMD EPYC 9755).", "PBEsol single point, with a search for lower electronic states, in the DFT code, 4 runs (95 to 96 atoms): 149 to 341 s each on 8 vCPUs (AMD EPYC, AMD EPYC 9755).", "RPBE single point, with a search for lower electronic states, in the DFT code, 4 runs (95 to 96 atoms): 137 to 286 s each on 8 vCPUs (AMD EPYC, AMD EPYC 9755)."]}